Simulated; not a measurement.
{"formula": "Fr2B2S5", "space_group": "Cmcm", "property": "band gap", "method": {"name": "HSE06, without phonons or spin–orbit coupling, but for the values that name the coupling", "program": "dft", "known_error": "In our tests on 150 semiconductors to which it gave 1 to 4 eV, HSE06 missed the measured gap by 0.3 eV on average, and was up to about 1 eV too narrow in ionic ones."}, "notes": ["The change that spin–orbit coupling makes to the gap is from HSE06 made self-consistent with it.", "Coordinates of k are in the reciprocal axes of the conventional cell.", "The remaining notes are on the crystal's structure and ground state.", "Nearly all the compounds of Fr from which the hull is built are copies of like elements' compounds, so a missing competing phase is likelier than usual."], "structure": {"cell": {"a": 15.764, "b": 7.622, "c": 9.265}, "sites": [["Fr", "8e", 0.1501, 0, 0], ["B", "8g", 0.0927, 0.4123, 0.25], ["S", "4c", 0, 0.2646, 0.25], ["S", "8g", 0.0665, 0.6468, 0.25], ["S", "8g", 0.1982, 0.342, 0.25]], "relaxed_in": "r²SCAN+rVV10", "starting_structure": "a guess, made by putting other elements into another crystal's structure, with its cell estimated from like compounds, by learned potentials and a fit to DFT's volumes"}, "values": {"band_gap_eV": 3.55, "gap_type": "direct", "valence_top_at": "zone-boundary point k = (1, 0, 0)", "conduction_bottom_at": "zone-boundary point k = (1, 0, 0)", "least_direct_gap_eV": 3.55, "band_gap_with_spin_orbit_eV": 3.54, "least_direct_gap_with_spin_orbit_eV": 3.54}, "ground_state": {"method": "r²SCAN+rVV10", "program": "dft", "energy_above_hull_meV_per_atom": 30, "band_gap_eV": 2.74, "band_gap_with_spin_orbit_eV": 2.73, "magnetic_order": "none"}, "run_times": {"this_property": ["HSE06 single point with band energies (18 atoms, 3×3×3 k-mesh, bands at 5 k-points): 25 s on 32 vCPUs (Intel Xeon).", "HSE06 single point (18 atoms, 12 k-points): 32 s on 16 vCPUs (Intel Xeon).", "HSE06+SOC single point (18 atoms, 12 k-points): 7.9 min on 32 vCPUs (Intel Xeon).", "Together these used 4.6 vCPU-hours."]}}